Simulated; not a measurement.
{"property": "how strain changes a point defect's energies", "host": "θ-Al2O3", "formula": "Al2O3", "defect": "Hf on a site of Al paired with an interstitial H", "symbol": "Hf_Al–H_i", "method": "Plane-wave PAW DFT, in a supercell of 190 sites with one k-point away from Γ, Gaussian smearing of 0.01 eV and no symmetry, at 0 K and without vibrations, dispersion or spin–orbit coupling. Each charge starts from its own lowest site, structure and spin, which a search of many sites, rebonded shapes and random moves had found in r²SCAN and HSE06, without strain and with an older build. HSE06 relaxed the atoms to 0.005 eV/Å without strain, and to 0.01 at each strain of the series. DD-r²SCAN and r²SCAN each moved the atoms again, without strain. Each method has its own lattice and elastic constants, and its cutoff's middle is 510 eV in HSE06, 570 eV in DD-r²SCAN and 570 eV in r²SCAN. DD-r²SCAN is a dielectric-dependent global hybrid on r²SCAN, whose 33.2% of exact exchange is the inverse of r²SCAN's optical permittivity. Each relaxed cell was searched for lower electronic states, with an open shell's net spin held. A strained one starts from the unstrained structure and magnetic order, so another form may come lower under strain. Dipoles come from the stress less the perfect supercell's, averaged over the defect's own symmetry. Charged formation energies have Kumagai and Oba's correction, with r²SCAN's static permittivity and its slope in the strain. Their dipoles take the band edge's own slope, in place of the program's estimated offset.", "known_error": "Against measurements, and as a share of their mean size, HSE06 missed the volumes of 12 dopants in Si, Ge, GaAs and diamond by 20% on average, the pressure shifts of 16 levels in Si, Ge, GaAs and InP by 19%, and the traceless dipoles of 6 defects in Si and diamond by 26%, with every clear sign right. Most of those levels' shifts are largely the band's own. No other host was checked, and so no oxide or nitride.", "definitions": "Strain and stress are positive in tension. The conventional cell's a lies along x and its b in the plane of x and y, and tensors are listed as xx, yy, zz, yz, xz and xy. The elastic dipole is minus the formation energy's slope in the strain, with the atoms' chemical potentials fixed. The relaxation volume is that energy's slope in the pressure, where 1 Å³ is 6.24 meV/GPa. It's the crystal's change of volume at a fixed number of sites. An atom's listed neighbours are only its nearest, and may leave out bonds that are over about a tenth longer. A charged defect's values depend on where its electrons go, and have the Fermi level tied to the valence band's top unless they name the conduction band. Where a strain splits either edge, dipoles and slopes take its mean, while the series takes the highest valence state and the lowest conduction one. Under biaxial strain the crystal is a film on the named plane with a free face, and under uniaxial stress a bar along the named direction with free sides, both by linear elasticity. The values hold only for the printed form and its copies under the host's symmetry. Any form on an unlike site or along an unlike bond wasn't strained, though it can lie close in energy and have slopes of the other sign.", "notes": ["At the charge +2: In the search this pair lay above its separated parts at every Fermi level, so it isn't bound, and would last only while they can't move.", "By the search it can also take the charge -2, at which it wasn't strained.", "All the methods share a supercell and k-point that needn't have the host's symmetry. Where an unpaired electron has nearly equal orbitals to choose from, that can pick one or turn the dipole."], "host_crystal": {"space_group": "C2/m", "a_b_c_Å": {"HSE06": [11.802, 2.908, 5.615], "DD-r²SCAN": [11.706, 2.886, 5.578], "r²SCAN": [11.809, 2.91, 5.621]}, "β_in_HSE06_degrees": 104.1, "volume_per_atom_Å3": {"HSE06": 9.35, "DD-r²SCAN": 9.14, "r²SCAN": 9.37}, "bulk_modulus_GPa": {"HSE06": 203, "DD-r²SCAN": 219, "r²SCAN": 203}, "elastic_constants_in_HSE06_GPa": {"C11": 295, "C12": 123, "C13": 148, "C15": -30, "C22": 427, "C23": 72, "C25": 16, "C33": 443, "C35": 16, "C44": 81, "C46": 23, "C55": 112, "C66": 132}, "band_gap_eV": {"HSE06": 6.6, "DD-r²SCAN": 8.9, "r²SCAN": 5.57}, "gap_under_pressure_meV_per_GPa": {"HSE06": 45.4, "DD-r²SCAN": 45.2, "r²SCAN": 44.9}, "dipole_to_add_per_unit_charge_for_the_conduction_band_in_HSE06_eV": [8.7, 9.1, 10.5, 0.0, -1.7, 0.0]}, "states": [{"charge": 2, "net_spin_μB": 0, "structure_in_HSE06": {"point_group_within_0.1_Å": "m", "in_words": "One Hf has 6 O at 1.99 to 2.13 Å, and lies on a site of Al, which in the perfect crystal has 6 neighbours at a mean 1.92 Å. One H lies between the sites, with 1 O at 0.96 Å.", "nearest_atoms_Å": ["Hf 0.92 0.00 -1.05", "H -0.92 0.00 1.06", "O -1.88 0.00 1.13", "O 2.87 0.00 -0.68", "O 0.46 -1.55 0.16", "O 0.46 1.54 0.16", "O 0.98 -1.54 -2.49", "O 0.97 1.53 -2.49", "O -1.09 0.00 -1.75"]}, "Bader_charges_and_volumes_in_HSE06": "Hf +2.76 e and 9.3 Å³; H +0.58 e and 1.7 Å³; the perfect host's Al +2.58 e and 3.3 Å³; the perfect host's O -1.72 e and 13.4 Å³", "elastic_dipole_eV": {"HSE06": [17.0, 20.6, 18.6, 0.0, 3.6, 0.0], "DD-r²SCAN": [18.3, 22.1, 19.4, 0.0, 3.8, 0.0], "r²SCAN": [16.6, 20.3, 18.2, 0.0, 3.3, 0.0]}, "relaxation_volume_Å3": {"HSE06": 14.7, "DD-r²SCAN": 14.5, "r²SCAN": 14.4}, "relaxation_volume_with_the_Fermi_level_at_the_conduction_band_Å3": {"HSE06": 29.2, "DD-r²SCAN": 29.0, "r²SCAN": 28.8}, "slopes_of_the_formation_energy": {"meV_per_%_of_biaxial_strain": {"(0 0 1)": {"HSE06": -289, "DD-r²SCAN": -313, "r²SCAN": -284}}, "meV_per_%_of_strain_under_uniaxial_stress": {"[1 0 0]": {"HSE06": -74, "DD-r²SCAN": -82, "r²SCAN": -72}}}}, {"charge": 0, "net_spin_μB": 0, "structure_in_HSE06": {"point_group_within_0.1_Å": "m", "in_words": "One Hf has 1 H at 1.96 Å, 4 O at 2.01 to 2.07 Å and 2 O at 2.26 Å, and lies 0.31 Å from a site of Al, which in the perfect crystal has 6 neighbours at a mean 1.92 Å. One H lies between the sites, with 2 Al at 1.79 Å, 1 Hf at 1.96 Å and 3 O at 2.10 to 2.14 Å. The host's other largest moves are O by 0.35 Å and O by 0.35 Å.", "nearest_atoms_Å": ["Hf 0.34 0.00 -0.92", "H -0.34 0.00 0.92", "Al 0.51 -1.39 1.67", "Al 0.51 1.40 1.66", "O 0.16 -1.80 -0.04", "O 0.16 1.80 -0.04", "O 2.39 0.00 -0.81", "O -1.53 0.00 -1.80", "O -2.47 0.00 1.11", "O 0.57 -1.52 -2.58", "O 0.57 1.51 -2.58"]}, "Bader_charges_and_volumes_in_HSE06": "Hf +2.67 e and 9.5 Å³; H -0.69 e and 5.6 Å³", "elastic_dipole_eV": {"HSE06": [18.9, 19.9, 13.3, 0.0, 0.7, 0.0], "DD-r²SCAN": [20.4, 21.4, 14.2, 0.0, 0.8, 0.0], "r²SCAN": [18.7, 19.8, 12.9, 0.0, 0.8, 0.0]}, "relaxation_volume_Å3": {"HSE06": 14.0, "DD-r²SCAN": 14.0, "r²SCAN": 13.8}, "slopes_of_the_formation_energy": {"meV_per_%_of_biaxial_strain": {"(0 0 1)": {"HSE06": -322, "DD-r²SCAN": -347, "r²SCAN": -322}}, "meV_per_%_of_strain_under_uniaxial_stress": {"[1 0 0]": {"HSE06": -101, "DD-r²SCAN": -110, "r²SCAN": -101}}}}, {"charge": -1, "net_spin_μB": 1, "structure_in_HSE06": {"point_group_within_0.04_Å": "m", "in_words": "One H lies between the sites, with 2 Al at 1.77 Å and 1 Hf at 1.96 Å. One Hf has 1 H at 1.96 Å, 6 O at 2.04 to 2.30 Å and 3 Al at 2.88 to 2.94 Å, and lies 0.39 Å from a site of Al, which in the perfect crystal has 6 neighbours at a mean 1.92 Å. The host's other largest moves are O by 0.38 Å and O by 0.38 Å. The largest moments, in μB, are 0.43 on Hf and 0.18 on Al.", "nearest_atoms_Å": ["H 0.27 0.00 -0.94", "Hf -0.27 0.00 0.94", "Al -0.60 1.38 -1.64", "Al -0.60 -1.38 -1.63", "O -0.26 1.83 0.04", "O -0.26 -1.83 0.05", "O 1.49 0.00 2.08", "O -2.43 0.00 0.77", "O -0.64 1.54 2.62", "O -0.64 -1.53 2.62", "Al 2.58 0.00 0.58"]}, "Bader_charges_and_volumes_in_HSE06": "H -0.73 e and 5.7 Å³; Hf +2.29 e and 11.2 Å³", "elastic_dipole_eV": {"HSE06": [17.4, 20.5, 22.6, 0.0, 0.5, 0.0], "DD-r²SCAN": [18.5, 22.2, 23.9, 0.0, 0.9, 0.0], "r²SCAN": [17.4, 20.5, 22.5, 0.0, 0.7, 0.0]}, "relaxation_volume_Å3": {"HSE06": 15.6, "DD-r²SCAN": 15.4, "r²SCAN": 15.6}, "relaxation_volume_with_the_Fermi_level_at_the_conduction_band_Å3": {"HSE06": 8.3, "DD-r²SCAN": 8.1, "r²SCAN": 8.4}, "slopes_of_the_formation_energy": {"meV_per_%_of_biaxial_strain": {"(0 0 1)": {"HSE06": -266, "DD-r²SCAN": -287, "r²SCAN": -268}}, "meV_per_%_of_strain_under_uniaxial_stress": {"[1 0 0]": {"HSE06": -55, "DD-r²SCAN": -60, "r²SCAN": -57}}}}], "levels": [{"transition": "(+2/0)", "above_the_valence_band_eV": {"HSE06": 3.43, "DD-r²SCAN": 4.58, "r²SCAN": 2.53}, "growth_of_its_distance_from_the_valence_band_meV_per_GPa": {"HSE06": -2, "DD-r²SCAN": -2, "r²SCAN": -2}, "growth_of_its_distance_from_the_conduction_band_meV_per_GPa": {"HSE06": 48, "DD-r²SCAN": 47, "r²SCAN": 47}}, {"transition": "(0/-1)", "above_the_valence_band_eV": {"HSE06": 6.16, "DD-r²SCAN": 7.39, "r²SCAN": 5.27}, "growth_of_its_distance_from_the_valence_band_meV_per_GPa": {"HSE06": 10, "DD-r²SCAN": 9, "r²SCAN": 11}, "growth_of_its_distance_from_the_conduction_band_meV_per_GPa": {"HSE06": 36, "DD-r²SCAN": 36, "r²SCAN": 34}}], "agreement_of_the_methods": "Each of the defect's volumes and slopes has 3 methods. Of the 14 that aren't close to zero, they agree on every sign, and their range is a median 7% of the largest size. They agree on the order of the charges' volumes.", "series_in_HSE06": {"hydrostatic_pressure": {"volume_change_%": [-1.5, 0.0, 1.5], "pressure_GPa": [3.14, 0.0, -2.96], "band_gap_eV": [6.74, 6.601, 6.464], "charge_+2": {"change_in_formation_energy_meV": [281, 0, -276], "the_same_at_the_conduction_band_meV": [560, 0, -550], "mean_distance_from_Hf_to_its_6_nearest_O_Å": [2.054, 2.06, 2.066], "mean_distance_from_H_to_its_1_nearest_O_Å": [0.961, 0.961, 0.961]}, "charge_0": {"change_in_formation_energy_meV": [271, 0, -262], "mean_distance_from_Hf_to_its_1_nearest_H_Å": [1.955, 1.963, 1.972], "mean_distance_from_H_to_its_2_nearest_Al_Å": [1.781, 1.794, 1.806]}, "charge_-1": {"change_in_formation_energy_meV": [301, 0, -291], "mean_distance_from_H_to_its_2_nearest_Al_Å": [1.759, 1.768, 1.777], "mean_distance_from_Hf_to_its_1_nearest_H_Å": [1.954, 1.961, 1.969]}, "(+2/0)_above_the_valence_band_eV": [3.427, 3.432, 3.44], "(0/-1)_above_the_valence_band_eV": [6.189, 6.159, 6.13]}, "biaxial_strain_on_(0 0 1)": {"strain_%": [-2.0, -1.0, 0.0, 1.0, 2.0], "stress_GPa": [-8.42, -4.26, 0.0, 4.25, 8.42], "volume_change_per_unit_strain": 1.5, "band_gap_eV": [6.832, 6.719, 6.601, 6.475, 6.341], "rise_of_the_valence_top_beyond_its_mean_slope_meV": [-4, 0, 0, 0, -1], "charge_+2": {"change_in_formation_energy_meV": [560, 286, 0, -287, -571], "the_same_at_the_conduction_band_meV": [1023, 523, 0, -539, -1090], "mean_distance_from_Hf_to_its_6_nearest_O_Å": [2.049, 2.054, 2.06, 2.066, 2.073], "mean_distance_from_H_to_its_1_nearest_O_Å": [0.961, 0.961, 0.961, 0.961, 0.961]}, "charge_0": {"change_in_formation_energy_meV": [668, 328, 0, -316, -622], "mean_distance_from_Hf_to_its_1_nearest_H_Å": [1.987, 1.974, 1.963, 1.954, 1.946], "mean_distance_from_H_to_its_2_nearest_Al_Å": [1.746, 1.769, 1.794, 1.818, 1.842]}, "charge_-1": {"change_in_formation_energy_meV": [566, 273, 0, -260, -513], "mean_distance_from_H_to_its_2_nearest_Al_Å": [1.733, 1.751, 1.768, 1.784, 1.8], "mean_distance_from_Hf_to_its_1_nearest_H_Å": [1.979, 1.971, 1.961, 1.952, 1.944]}, "(+2/0)_above_the_valence_band_eV": [3.486, 3.454, 3.432, 3.418, 3.407], "(0/-1)_above_the_valence_band_eV": [6.057, 6.103, 6.159, 6.215, 6.268]}, "uniaxial_stress_along_[1 0 0]": {"strain_%": [-1.0, 0.0, 1.0], "stress_GPa": [-2.06, 0.0, 2.1], "volume_change_per_unit_strain": 0.44, "band_gap_eV": [6.627, 6.601, 6.574], "charge_+2": {"change_in_formation_energy_meV": [71, 0, -73], "the_same_at_the_conduction_band_meV": [123, 0, -127], "mean_distance_from_Hf_to_its_6_nearest_O_Å": [2.058, 2.06, 2.061], "mean_distance_from_H_to_its_1_nearest_O_Å": [0.961, 0.961, 0.961]}, "charge_0": {"change_in_formation_energy_meV": [104, 0, -98], "mean_distance_from_Hf_to_its_1_nearest_H_Å": [1.96, 1.963, 1.968], "mean_distance_from_H_to_its_2_nearest_Al_Å": [1.796, 1.794, 1.791]}, "charge_-1": {"change_in_formation_energy_meV": [58, 0, -52], "mean_distance_from_H_to_its_2_nearest_Al_Å": [1.77, 1.768, 1.766], "mean_distance_from_Hf_to_its_1_nearest_H_Å": [1.961, 1.961, 1.961]}, "(+2/0)_above_the_valence_band_eV": [3.449, 3.432, 3.42], "(0/-1)_above_the_valence_band_eV": [6.114, 6.159, 6.205]}}, "run_times": ["HSE06 relaxation and search for lower states of the perfect supercell, in the DFT code (190 atoms): 25 s on one H200.", "HSE06 relaxation and search for lower states, in the DFT code, 3 runs (191 atoms): 28 to 35 s each on one H100.", "HSE06 relaxations and searches for lower states under strain of the perfect supercell, in the DFT code, 3 runs (190 atoms): 43 to 73 s each on one H200.", "HSE06 relaxations and searches for lower states under strain, in the DFT code, 3 runs (191 atoms): 174 to 209 s each on one H100.", "DD-r²SCAN relaxation and search for lower states of the perfect supercell, in the DFT code (190 atoms): 34 s on one H200.", "DD-r²SCAN relaxation and search for lower states, in the DFT code, 3 runs (191 atoms): 40 to 57 s each on one H100.", "r²SCAN relaxation and search for lower states of the perfect supercell, in the DFT code (190 atoms): 121 s on 8 vCPUs (AMD EPYC).", "r²SCAN relaxation and search for lower states, in the DFT code, 3 runs (191 atoms): 167 to 238 s each on 8 vCPUs (AMD EPYC 9755)."]}